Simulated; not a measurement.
{"formula": "Ra3Ti2O7", "space_group": "I4/mmm", "property": "orbital make-up of the electronic states", "method": {"name": "r²SCAN, with Löwdin's projections of the states", "program": "our DFT code", "known_error": "In our tests on 61 crystals, our DFT code and VASP agreed within 0.05 eV on a centre and 1 point on a share nine times in ten, but another choice of orbitals often changes a share by 10 to 60% of itself, and typically moves a centre by 0.1 eV, or by 0.3 for an early metal's d and 0.7 for a metal's p."}, "notes": ["Our DFT code projects the states on free atoms' orbitals, made orthogonal by Löwdin's method, and our own script averages over energy, so counts and shares are approximate.", "A shell's centre is the mean energy of the middle 80% of its filled states, over all its element's atoms, and its marks are the means around their 10% and 90% points. Its count includes its share of the bonds, so a formally empty shell has one too.", "What a shell has below the lowest energy that is counted, as in the 2s bands of N, O and F, is left out, so its count can be short.", "Energies are from the valence-band top, and states are counted down to −12 eV. A shell may have gaps between its marks, so its centre is a mean and needn't be a level. Weight in a distant band can pull a mark far out, and the centre too.", "The shares of the highest filled and the lowest empty state are means over any states that are degenerate with them. Those within 0.3 eV can differ, since a flatter band nearby can outweigh that state.", "The rest of the states lies in shells that aren't named, such as most elements' outer s, or in no orbital, as between the atoms. Most metals' empty p shells aren't projected on, so their neighbours' counts and shares take in part of that weight.", "The empty d shell of Ra is projected on for the shares, and not for the counts.", "The d shell of Ra is wide enough to take in part of the neighbours' states, so its weight in the filled states can be too high.", "The values leave out spin–orbit coupling.", "The remaining notes are on the crystal's structure and ground state.", "Nearly all the compounds of Ra from which the hull is built are copies of like elements' compounds, so a missing competing phase is likelier than usual.", "The gap in r²SCAN is typically 20 to 30% too narrow, by our tests.", "With spin–orbit coupling a gap in r²SCAN is usually too narrow, so it needn't be nearer the real one than the gap without."], "structure": {"cell": {"a": 4.063, "c": 21.956}, "sites": [["Ra", "2a", 0, 0, 0], ["Ra", "4e", 0, 0, 0.1825], ["Ti", "4e", 0, 0, 0.4063], ["O", "2b", 0, 0, 0.5], ["O", "4e", 0, 0, 0.3189], ["O", "8g", 0, 0.5, 0.0938]], "relaxed_in": "r²SCAN", "starting_structure": "a guess, made by putting other elements into another crystal's structure, with its cell estimated from like compounds, by learned potentials and a fit to DFT's volumes"}, "values": {"filled_shells": {"Ti 3d": {"electrons_per_atom": 2.0, "centre_eV": -2.67, "lower_mark_eV": -4.3, "upper_mark_eV": -1.4}, "O 2p": {"electrons_per_atom": 5.1, "centre_eV": -1.75, "lower_mark_eV": -3.7, "upper_mark_eV": -0.4}}, "shares_within_0.3_eV_of_the_valence_band_top_percent": {"O 2p": 93, "Ra 6d": 2, "Ti 3d": 1, "the rest": 4}, "shares_within_0.3_eV_of_the_conduction_band_bottom_percent": {"Ti 3d": 94, "O 2p": 3, "Ra 6d": 2, "the rest": 1}, "shares_of_the_highest_filled_state_percent": {"O 2p": 94, "the rest": 6}, "shares_of_the_lowest_empty_state_percent": {"Ti 3d": 97, "Ra 6d": 3}}, "ground_state": {"method": "r²SCAN", "program": "our DFT code", "energy_above_hull_meV_per_atom": 38, "magnetic_order": "none"}, "notes_on_the_results": {"notes": ["The remaining notes are on the crystal's structure and ground state.", "Another structure of this formula, one built by analogy with a form of Ba₃Ti₂O₇, in space group Fmm2, lies 11 meV per atom below the crystal."]}, "run_times": {"this_property": ["Our DFT code, r²SCAN single point with density of states, 2 runs (12 atoms, 7×7×7 k-mesh, 14×14×14 k-mesh for the density of states): 28 to 29 s each on 16 vCPUs (Intel Xeon).", "Of these, the runs added for the analysis of the shells (methods run: r²SCAN) used 7.5 vCPU-minutes.", "Of these, the runs added for the analysis of the band edges (methods run: r²SCAN) used 7.7 vCPU-minutes.", "A calculation may also rest on runs that weren't added for it."]}}